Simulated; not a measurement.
{"formula": "RbBa(NH2)3", "space_group": "C2/c", "property": "Bader charges", "method": {"name": "r²SCAN, with Bader's analysis of the density", "program": "our DFT code", "known_error": "In our tests on over 100 crystals, our DFT code's and VASP's mean charges of an element differed by 0.01 e in the median, and by about 0.3 e at most, in perchlorates, where our DFT code's match a calculation with all the electrons."}, "notes": ["A Bader charge is not an oxidation state: in a salt it's usually smaller, and in an alloy it also counts how the atoms share the space.", "Our own script averages the atoms' charges, and gives any maximum of the density on a bond between two like atoms of a non-metal or metalloid to those atoms.", "The remaining notes are on the crystal's structure and ground state.", "The gap in r²SCAN is typically 20 to 30% too narrow, by our tests."], "structure": {"cell": {"a": 6.7, "b": 12.8, "c": 7.596, "beta": 112.42}, "sites": [["Rb", "4e", 0, 0.2864, 0.25], ["Ba", "4a", 0, 0, 0], ["N", "4e", 0, 0.8393, 0.25], ["N", "8f", 0.2157, 0.4064, 0.6408], ["H", "8f", 0.0828, 0.2113, 0.8574], ["H", "8f", 0.1088, 0.4673, 0.6136], ["H", "8f", 0.1327, 0.349, 0.6776]], "relaxed_in": "r²SCAN", "starting_structure": "a guess, made by putting other elements into another crystal's structure, and relaxing or resizing it with learned potentials"}, "values": {"mean_charges_e": {"Rb": 0.83, "Ba": 1.57, "N": -1.37, "H": 0.28}, "mean_basin_volumes_Å3": {"Rb": 28.7, "Ba": 26.9, "N": 20.7, "H": 5.5}}, "ground_state": {"method": "r²SCAN", "program": "our DFT code", "energy_above_hull_meV_per_atom": 2, "magnetic_order": "none"}, "run_times": {"this_property": ["Our DFT code, r²SCAN single point with Bader charges (22 atoms, 180 k-points): 18 s on 16 vCPUs (Intel Xeon)."]}}